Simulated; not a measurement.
{"series": "On α-AlF₃(01-12) at its fivefold site, one Al atom takes one N₂H₄ after another", "what_changes": "their number", "about": "These values are gathered from the members' own records, and the series may have further members that aren't given here. A pair of members is compared in the methods that have both. The methods disagree on it if two put it in opposite orders, each by more than any stated margin, and it's otherwise too close to tell if one is within that margin. Signs are counted likewise. A percentage is null where the mean size is within the margin. Agreement between methods doesn't show that they're right.", "quantities": [{"quantity": "the energy to take up the last ligand, in eV", "methods_and_checks": ["A model of a step in thermal atomic layer etching. Materials and reagents are varied systematically, so this pair needn't be a known or workable etch. Each value is the energy of its equation's right side less the left, so a large positive one is a very unfavourable step. What isn't in square brackets is a gas. Each gas is the one written molecule, though some would condense or form dimers, as those of Al and Ga do strongly. Plane-wave PAW DFT, with no zero-point terms. Learned potentials proposed the structures, r²SCAN+rVV10 converged them, and any other method is a single point on those. RPBE has no dispersion term, so can put a state that dispersion binds, as it does a large adsorbed molecule, far too high. This sort of step hasn't been checked against measurements on surfaces. With two or more ligands on the atom, one search alone can miss a far lower form. "], "members": [{"member": "1", "note": "[surface] + N₂H₄ → [Al with 1 N₂H₄]. With 1 N₂H₄, 1 of the surface's own F has gone to a new site, and that state's energy includes this, on which the methods can differ much.", "r²SCAN+rVV10": -2.7, "HSE06-D3(BJ)": -2.45, "rev-vdW-DF2": -2.44, "RPBE": -1.48, "ωB97M-V": -2.61}, {"member": "2", "note": "[Al with 1 N₂H₄] + N₂H₄ → [Al with 2 N₂H₄]. With 1 N₂H₄, 1 of the surface's own F has gone to a new site, and that state's energy includes this, on which the methods can differ much. With 2 N₂H₄, 1 of the surface's own F has gone to a new site, and that state's energy includes this, on which the methods can differ much. By a learned potential, the surface with 2 N₂H₄ on its Al atom is metastable by about 1.9 eV.", "r²SCAN+rVV10": -0.81, "HSE06-D3(BJ)": -0.62, "rev-vdW-DF2": -0.54, "ωB97M-V": -0.71}]}, {"quantity": "the energy for the atom to leave with its ligands, in eV", "methods_and_checks": ["A model of a step in thermal atomic layer etching. Materials and reagents are varied systematically, so this pair needn't be a known or workable etch. Each value is the energy of its equation's right side less the left, so a large positive one is a very unfavourable step. What isn't in square brackets is a gas. Each gas is the one written molecule, though some would condense or form dimers, as those of Al and Ga do strongly. Plane-wave PAW DFT, with no zero-point terms. Learned potentials proposed the structures, r²SCAN+rVV10 converged them, and any other method is a single point on those. RPBE has no dispersion term, so can put a state that dispersion binds, as it does a large adsorbed molecule, far too high. This sort of step hasn't been checked against measurements on surfaces. With two or more ligands on the atom, one search alone can miss a far lower form. "], "members": [{"member": "1", "note": "[Al with 1 N₂H₄] → [vacancy] + AlF₃(N₂H₄). With 1 N₂H₄, 1 of the surface's own F has gone to a new site, and that state's energy includes this, on which the methods can differ much. In r²SCAN+rVV10 the vacancy can heal by 0.7 eV.", "r²SCAN+rVV10": 6.48, "HSE06-D3(BJ)": 5.88, "rev-vdW-DF2": 5.48, "RPBE": 3.26, "ωB97M-V": 6.26}, {"member": "2", "note": "[Al with 2 N₂H₄] → [vacancy] + AlF₃(N₂H₄)₂. With 2 N₂H₄, 1 of the surface's own F has gone to a new site, and that state's energy includes this, on which the methods can differ much. By a learned potential, the surface with 2 N₂H₄ on its Al atom is metastable by about 1.9 eV. In r²SCAN+rVV10 the vacancy can heal by 0.7 eV.", "r²SCAN+rVV10": 6.18, "HSE06-D3(BJ)": 5.49, "rev-vdW-DF2": 5.05, "RPBE": 1.99, "ωB97M-V": 5.93}], "agreement": {"margin": 0.03, "all methods but RPBE": {"on_each_member's_sign": {"agree": 2, "disagree": 0}, "on_each_pair's_order": {"agree": 1, "disagree": 0}}, "all methods": {"on_each_member's_sign": {"agree": 2, "disagree": 0}, "on_each_pair's_order": {"agree": 1, "disagree": 0}}, "HSE06-D3(BJ) against r²SCAN+rVV10": {"on_each_member's_sign": {"agree": 2, "disagree": 0}, "on_each_pair's_order": {"agree": 1, "disagree": 0}, "mean_difference": -0.645, "mean_absolute_difference_as_percent_of_the_mean_size": 10.2, "mean_absolute_difference_in_changes_between_members_as_percent_of_their_mean_size": 30.0}, "rev-vdW-DF2 against r²SCAN+rVV10": {"on_each_member's_sign": {"agree": 2, "disagree": 0}, "on_each_pair's_order": {"agree": 1, "disagree": 0}, "mean_difference": -1.06, "mean_absolute_difference_as_percent_of_the_mean_size": 16.8, "mean_absolute_difference_in_changes_between_members_as_percent_of_their_mean_size": 43.3}, "ωB97M-V against r²SCAN+rVV10": {"on_each_member's_sign": {"agree": 2, "disagree": 0}, "on_each_pair's_order": {"agree": 1, "disagree": 0}, "mean_difference": -0.235, "mean_absolute_difference_as_percent_of_the_mean_size": 3.7, "mean_absolute_difference_in_changes_between_members_as_percent_of_their_mean_size": 10.0}, "RPBE against r²SCAN+rVV10": {"on_each_member's_sign": {"agree": 2, "disagree": 0}, "on_each_pair's_order": {"agree": 1, "disagree": 0}, "mean_difference": -3.71, "mean_absolute_difference_as_percent_of_the_mean_size": 58.5, "mean_absolute_difference_in_changes_between_members_as_percent_of_their_mean_size": 323.3}}}, {"quantity": "the energy of the whole removal from this site, in eV", "methods_and_checks": ["A model of a step in thermal atomic layer etching. Materials and reagents are varied systematically, so this pair needn't be a known or workable etch. Each value is the energy of its equation's right side less the left, so a large positive one is a very unfavourable step. What isn't in square brackets is a gas. Each gas is the one written molecule, though some would condense or form dimers, as those of Al and Ga do strongly. Plane-wave PAW DFT, with no zero-point terms. Learned potentials proposed the structures, r²SCAN+rVV10 converged them, and any other method is a single point on those. RPBE has no dispersion term, so can put a state that dispersion binds, as it does a large adsorbed molecule, far too high. This sort of step hasn't been checked against measurements on surfaces. With two or more ligands on the atom, one search alone can miss a far lower form. "], "members": [{"member": "1", "note": "[surface] + N₂H₄ → [vacancy] + AlF₃(N₂H₄). In r²SCAN+rVV10 the vacancy can heal by 0.7 eV.", "r²SCAN+rVV10": 3.77, "HSE06-D3(BJ)": 3.43, "rev-vdW-DF2": 3.04, "RPBE": 1.78, "ωB97M-V": 3.65}, {"member": "2", "note": "[surface] + 2 N₂H₄ → [vacancy] + AlF₃(N₂H₄)₂. In r²SCAN+rVV10 the vacancy can heal by 0.7 eV.", "r²SCAN+rVV10": 2.66, "HSE06-D3(BJ)": 2.42, "rev-vdW-DF2": 2.07, "RPBE": 1.12, "ωB97M-V": 2.61}], "agreement": {"margin": 0.03, "all methods but RPBE": {"on_each_member's_sign": {"agree": 2, "disagree": 0}, "on_each_pair's_order": {"agree": 1, "disagree": 0}}, "all methods": {"on_each_member's_sign": {"agree": 2, "disagree": 0}, "on_each_pair's_order": {"agree": 1, "disagree": 0}}, "HSE06-D3(BJ) against r²SCAN+rVV10": {"on_each_member's_sign": {"agree": 2, "disagree": 0}, "on_each_pair's_order": {"agree": 1, "disagree": 0}, "mean_difference": -0.29, "mean_absolute_difference_as_percent_of_the_mean_size": 9.0, "mean_absolute_difference_in_changes_between_members_as_percent_of_their_mean_size": 9.0}, "rev-vdW-DF2 against r²SCAN+rVV10": {"on_each_member's_sign": {"agree": 2, "disagree": 0}, "on_each_pair's_order": {"agree": 1, "disagree": 0}, "mean_difference": -0.66, "mean_absolute_difference_as_percent_of_the_mean_size": 20.5, "mean_absolute_difference_in_changes_between_members_as_percent_of_their_mean_size": 12.6}, "ωB97M-V against r²SCAN+rVV10": {"on_each_member's_sign": {"agree": 2, "disagree": 0}, "on_each_pair's_order": {"agree": 1, "disagree": 0}, "mean_difference": -0.085, "mean_absolute_difference_as_percent_of_the_mean_size": 2.6, "mean_absolute_difference_in_changes_between_members_as_percent_of_their_mean_size": 6.3}, "RPBE against r²SCAN+rVV10": {"on_each_member's_sign": {"agree": 2, "disagree": 0}, "on_each_pair's_order": {"agree": 1, "disagree": 0}, "mean_difference": -1.77, "mean_absolute_difference_as_percent_of_the_mean_size": 54.9, "mean_absolute_difference_in_changes_between_members_as_percent_of_their_mean_size": 40.5}}}, {"quantity": "the energy of the whole removal from the bulk crystal, in eV", "methods_and_checks": ["A model of a step in thermal atomic layer etching. Materials and reagents are varied systematically, so this pair needn't be a known or workable etch. Each value is the energy of its equation's right side less the left, so a large positive one is a very unfavourable step. What isn't in square brackets is a gas. Each gas is the one written molecule, though some would condense or form dimers, as those of Al and Ga do strongly. Plane-wave PAW DFT, with no zero-point terms. Learned potentials proposed the structures, r²SCAN+rVV10 converged them, and any other method is a single point on those. RPBE has no dispersion term, so can put a state that dispersion binds, as it does a large adsorbed molecule, far too high. This sort of step hasn't been checked against measurements on surfaces. With two or more ligands on the atom, one search alone can miss a far lower form. "], "members": [{"member": "1", "note": "[Al's share of the crystal] + N₂H₄ → AlF₃(N₂H₄).", "r²SCAN+rVV10": 1.51, "HSE06-D3(BJ)": 1.33, "rev-vdW-DF2": 1.11, "RPBE": 0.36, "ωB97M-V": 1.45}, {"member": "2", "note": "[Al's share of the crystal] + 2 N₂H₄ → AlF₃(N₂H₄)₂.", "r²SCAN+rVV10": 0.4, "HSE06-D3(BJ)": 0.32, "rev-vdW-DF2": 0.14, "RPBE": -0.3, "ωB97M-V": 0.41}], "agreement": {"margin": 0.03, "all methods but RPBE": {"on_each_member's_sign": {"agree": 2, "disagree": 0}, "on_each_pair's_order": {"agree": 1, "disagree": 0}}, "all methods": {"on_each_member's_sign": {"agree": 1, "disagree": 1}, "on_each_pair's_order": {"agree": 1, "disagree": 0}}, "HSE06-D3(BJ) against r²SCAN+rVV10": {"on_each_member's_sign": {"agree": 2, "disagree": 0}, "on_each_pair's_order": {"agree": 1, "disagree": 0}, "mean_difference": -0.13, "mean_absolute_difference_as_percent_of_the_mean_size": 13.6, "mean_absolute_difference_in_changes_between_members_as_percent_of_their_mean_size": 9.0}, "rev-vdW-DF2 against r²SCAN+rVV10": {"on_each_member's_sign": {"agree": 2, "disagree": 0}, "on_each_pair's_order": {"agree": 1, "disagree": 0}, "mean_difference": -0.33, "mean_absolute_difference_as_percent_of_the_mean_size": 34.6, "mean_absolute_difference_in_changes_between_members_as_percent_of_their_mean_size": 12.6}, "ωB97M-V against r²SCAN+rVV10": {"on_each_member's_sign": {"agree": 2, "disagree": 0}, "on_each_pair's_order": {"agree": 1, "disagree": 0}, "mean_difference": -0.025, "mean_absolute_difference_as_percent_of_the_mean_size": 3.7, "mean_absolute_difference_in_changes_between_members_as_percent_of_their_mean_size": 6.3}, "RPBE against r²SCAN+rVV10": {"on_each_member's_sign": {"agree": 1, "disagree": 1}, "on_each_pair's_order": {"agree": 1, "disagree": 0}, "mean_difference": -0.925, "mean_absolute_difference_as_percent_of_the_mean_size": 96.9, "mean_absolute_difference_in_changes_between_members_as_percent_of_their_mean_size": 40.5}}}]}